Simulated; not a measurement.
{"material": "P4₁2₁2 SiO₂(100) on C2/m BiSe₂(100)", "family": "junctions of semiconductors and insulators", "design": {"substrate": "BiSe2", "film": "SiO2 P4_12_12", "fit": 1}, "method": "One abrupt interface between two stoichiometric slabs in vacuum, at 0 K, with the film strained to the substrate. Indices are on the axes of each space group's standard setting. Each crystal was relaxed beforehand in r²SCAN+rVV10 in VASP. The learned potential PET-MAD ranked its faces and endings, and with D3 chose the arrangement, and but for magnetic metals and some other magnets set the film's thinning and inner displacements and each slab's far face, which DFT holds as they are. r²SCAN+rVV10 in our DFT code (PAW, 480 eV, dipole correction) relaxed up to 6 Å on each side of the interface, and the same atoms of each slab alone, for up to three pairs of endings. The values are those of the pair with the highest work of separation less the cost of its two cuts, which is the potential's less what the bare slabs gain in DFT. That pair's bare film is then compared, by its shape, with a table, made once beforehand, of the substrates that this library's calculations relaxed for the same cut of its face. Here the most like of them lies clearly above the lowest in a cell that tiles this one, of those with no more paired anions. So the film is also started from that lowest slab, strained to fit, and relaxed and run in the same way as the search's. It ends 0.73 J/m² lower, so the work of separation, the film's bare levels and the dipole are that film's. The field that carries the film's band edges to the interface in the joined cell is still fitted with the search's own film. Band edges are those of the unstrained bulk crystals in HSE06, plus any spin–orbit shift, lined up by the atoms' potentials in each slab's middle, and followed to the interface along any field there. The spin–orbit shifts of BiSe₂ are HSE06's own, on that build. They're how far the whole zone's edges move, against the mean potential, when the coupling is turned on.", "check_against_measurements": {"summary": "The valence offsets were compared with published measurements on 103 pairs, whatever face was measured, and the conduction offsets on 40, many of them derived from measured gaps. They were 0.91 and 0.93 eV off (root mean square). Half of the valence offsets were within 0.38 eV, but 19 missed by over 1 eV, and the worst by 3.9 eV. Sorted afterwards, those with a face that is said to be made neutral by a partly filled plane, or with a warning of a field, did no better than predicting no change, and those with a gap of over 6 eV were about 1.2 eV off. The work and the dipole are unchecked. About a fifth of the library was added after this comparison: most of its magnets, ordered alloys and semimetals, every crystal of over 24 atoms, and those with Pr, Nd or a noble gas.", "properties": {"valence offset": {"bar": "missed, with a mean error in a change of 0.92 eV, against a bar of 0.35 and 1.76 for predicting no change", "least_change_taken_as_resolved": "0.95 eV"}, "conduction offset": {"bar": "missed, with a mean error in a change of 0.70 eV, against a bar of 0.35 and 1.42 for predicting no change", "least_change_taken_as_resolved": "0.95 eV"}}}, "known_limit": "Our DFT code often warns that a k-mesh, which is shifted off Γ, lacks the crystal's symmetry. For 107 bulk crystals with that warning, the HSE06 gaps were within 0.1 eV of VASP's. Its effect on the slabs is untested.", "warnings": ["Nothing tests how far the two crystals would react in time, or whether this interface could be grown. Other faces, endings or oxygen contents can give very different values."], "caution": "Some of these results are doubtful; see the notes after them.", "substrate": {"formula": "BiSe2", "space_group": "C2/m", "lattice_lengths_A": [16.756, 4.162, 12.138], "face": "(100)", "cells_in_the_ending": 1, "outer_planes_before_relaxing": "BiSe, Se at 0.7 Å, Bi at 1.3 Å, Se at 1.7 Å", "on_the_relaxed_bare_face": "each element's outermost atom lies at a depth of 0.0 Å for Se and 0.6 Å for Bi", "hse06_gap_eV": 0.7, "r2scan_rvv10_gap_without_spin_orbit_coupling_eV": 1.05, "spin_orbit_coupling_included": true, "bare_ionisation_energy_eV": 5.8, "bare_electron_affinity_eV": 5.09}, "film": {"formula": "SiO2", "space_group": "P4_12_12", "lattice_lengths_A": [4.954, 4.954, 6.855], "face": "(100)", "cells_in_the_ending": 1, "outer_planes_before_relaxing": "O, SiO at 1.6 Å, SiO at 2.0 Å, O at 2.5 Å", "on_the_relaxed_bare_face": "each element's outermost atom lies at a depth of 0.0 Å for O and 1.5 Å for Si", "note": "The lattice lengths are the unstrained crystal's, and the bare levels the strained film's.", "hse06_gap_eV": 7.56, "r2scan_rvv10_gap_without_spin_orbit_coupling_eV": 6.27, "spin_orbit_coupling_included": false, "bare_ionisation_energy_eV": null, "bare_electron_affinity_eV": null}, "fit": "3 cells of SiO₂(100) on 2 of BiSe₂(100), with [011] along [010], in 101.0 Å² and 240 atoms; the film is strained by +1.1% and −1.9% in the plane and −0.1% along its normal", "values": {"valence_offset_eV": -2.95, "conduction_offset_eV": 3.91, "work_of_separation_J_per_m2": null, "shortest_distance_across_A": 1.88, "interface_dipole_eV": null, "alignment": "straddling (type I), with the lower conduction edge in BiSe₂ and the higher valence edge in BiSe₂"}, "standard_errors": {"valence_offset_eV": 0.09, "conduction_offset_eV": 0.09, "interface_dipole_eV": null}, "definitions": {"valence_offset_eV": "The film's valence edge less the substrate's.", "conduction_offset_eV": "The film's conduction edge less the substrate's.", "work_of_separation_J_per_m2": "The energy to part the interface into two relaxed slabs, with the film still strained.", "shortest_distance_across_A": "The shortest distance between an atom of the substrate and one of the film.", "interface_dipole_eV": "How far joining raises the film's levels against the substrate's, from where a common vacuum level puts them.", "standard_errors": "Rough allowances for tied endings, a field in a slab, charge in r²SCAN's bands or a semimetal's gap on the k-mesh. They aren't statistical, and leave out the method's own error."}, "search": ["BiSe₂ ends, before relaxing and in one cell of its face, in BiSe, Se at 0.7 Å, Bi at 1.3 Å, Se at 1.7 Å", "SiO₂ ends, before relaxing and in one cell of its face, in O, SiO at 1.6 Å, SiO at 2.0 Å, O at 2.5 Å", "SiO₂ is chiral, and the search may have laid it in either hand"], "other_endings": ["with SiO₂ ending in O, SiO at 0.5 Å, SiO at 0.8 Å, O at 1.3 Å, the search's own cells rank 0.18 J/m² behind in the same DFT, and that pair was taken no further"], "bonding": "shortest distance across 1.88 Å (O–Se, the film's atom first); contacts within 1.17 times their covalent radii and 0.7 Å of both atoms' shortest: O–Se 1.0 per nm² at 1.88 Å, O–Bi 2.0 per nm² at 2.13–2.18 Å, Si–Se 3.0 per nm² at 2.24–2.31 Å", "structure": {"cell_A": [[8.324, 0.0, 0.0], [0.0, 12.138, 0.0], [0.0, 0.0, 60.48]], "symbols": "Se Bi Se Bi Se Se Se Se Bi Se Bi Se Se Bi Se Bi Se Se Se Se Bi Se Bi Se Se Bi Se Bi Se Se Se Se Bi Se Bi Se Se Bi Se Bi Se Se Se Se Bi Se Bi Se Se Bi Se Bi Se Se Se Se Bi Se Bi Se Se Bi Se Bi Se Se Se Se Bi Se Bi Se Se Bi Se Bi Se Se Se Se Bi Se Bi Se Se Bi Se Bi Se Se Se Se Bi Se Bi Se O Si O O Si O O Si O O Si O O Si O O Si O O Si O O Si O O Si O O Si O O Si O O Si O O Si O O Si O O Si O O Si O O Si O O Si O O Si O O Si O O Si O O Si O O Si O O Si O O Si O O Si O O Si O O Si O O Si O O Si O O Si O O Si O O Si O O Si O O Si O O Si O O Si O O Si O O Si O O Si O O Si O O Si O O Si O O Si O O Si O O Si O O Si O O Si O", "substrate_atoms": 96, "positions_from_the_learned_potential_A": [[0.02, 0.5, 6.74], [1.55, 4.27, 7.47], [2.45, 6.6, 7.95], [2.11, 12.07, 8.53], [4.18, 9.94, 8.7], [7.75, 4.07, 9.35], [4.18, 1.92, 10.34], [0.01, 8.91, 10.85], [2.1, 6.9, 11.23], [2.04, 11.71, 11.93], [2.08, 2.25, 12.47], [0.0, 5.17, 12.62], [2.08, 8.13, 13.7], [4.16, 11.06, 13.85], [0.0, 1.59, 14.42], [0.0, 6.49, 15.01], [2.08, 4.43, 15.35], [2.08, 11.27, 16.0], [2.08, 9.09, 16.97], [2.08, 3.79, 17.62], [0.0, 1.73, 17.96], [4.16, 6.63, 18.55], [0.0, 9.29, 19.12], [2.08, 0.08, 19.27], [0.0, 3.04, 20.35], [2.08, 5.97, 20.5], [2.08, 8.64, 21.08], [2.08, 1.4, 21.66], [4.16, 11.47, 22.0], [0.0, 6.18, 22.66], [4.16, 4.0, 23.62], [0.0, 10.84, 24.28], [2.08, 8.78, 24.62], [2.08, 1.54, 25.21], [2.08, 4.2, 25.78], [0.0, 7.13, 25.93], [2.08, 10.09, 27.01], [4.16, 0.88, 27.16], [8.28, 3.55, 27.72], [8.31, 8.43, 28.33], [2.06, 6.36, 28.79], [2.11, 1.12, 29.42], [1.32, 11.12, 30.2], [2.06, 5.33, 30.93], [8.13, 3.34, 30.83], [4.0, 7.42, 33.42], [7.76, 11.35, 32.24], [1.69, 10.52, 33.9], [4.18, 0.5, 6.74], [5.72, 4.27, 7.47], [6.61, 6.6, 7.95], [6.27, 12.07, 8.53], [0.02, 9.94, 8.7], [3.59, 4.07, 9.35], [0.01, 1.92, 10.34], [4.17, 8.91, 10.85], [6.26, 6.9, 11.23], [6.21, 11.71, 11.93], [6.24, 2.25, 12.47], [4.16, 5.17, 12.62], [6.24, 8.13, 13.7], [8.32, 11.06, 13.85], [4.16, 1.59, 14.42], [4.16, 6.49, 15.01], [6.24, 4.43, 15.35], [6.24, 11.27, 16.0], [6.24, 9.09, 16.97], [6.24, 3.79, 17.62], [4.16, 1.73, 17.96], [8.32, 6.63, 18.55], [4.16, 9.29, 19.12], [6.24, 0.08, 19.27], [4.16, 3.04, 20.35], [6.24, 5.97, 20.5], [6.24, 8.64, 21.08], [6.24, 1.4, 21.66], [8.32, 11.47, 22.0], [4.16, 6.18, 22.66], [8.32, 4.0, 23.62], [4.16, 10.84, 24.28], [6.24, 8.78, 24.62], [6.24, 1.54, 25.21], [6.24, 4.2, 25.78], [4.16, 7.13, 25.93], [6.24, 10.09, 27.01], [8.32, 0.88, 27.16], [4.11, 3.54, 27.77], [4.18, 8.45, 28.26], [6.25, 6.35, 28.72], [6.29, 1.14, 29.37], [5.82, 11.08, 30.13], [6.21, 5.33, 30.88], [3.96, 3.3, 30.92], [7.6, 8.71, 31.61], [3.73, 9.79, 32.15], [6.78, 2.87, 33.23], [2.07, 10.65, 53.74], [1.42, 10.87, 52.4], [4.15, 5.44, 51.36], [5.28, 3.08, 52.33], [4.38, 3.9, 51.36], [1.97, 11.98, 51.3], [3.59, 3.14, 50.23], [2.35, 0.06, 49.77], [1.79, 1.5, 49.31], [3.96, 0.01, 49.55], [2.34, 3.0, 49.17], [1.61, 11.12, 48.83], [2.89, 3.21, 47.68], [1.36, 10.74, 47.29], [4.64, 5.17, 47.09], [5.34, 2.65, 46.96], [4.12, 3.68, 46.74], [2.17, 11.76, 46.34], [3.65, 3.57, 45.2], [2.4, 0.09, 44.81], [1.9, 1.61, 44.61], [3.98, 0.08, 44.48], [2.42, 3.11, 44.27], [1.6, 11.21, 43.86], [2.89, 3.21, 42.73], [1.36, 10.74, 42.34], [4.64, 5.17, 42.14], [5.34, 2.65, 42.01], [4.12, 3.68, 41.79], [2.17, 11.76, 41.39], [3.65, 3.57, 40.25], [2.4, 0.09, 39.86], [1.9, 1.61, 39.66], [3.98, 0.08, 39.53], [2.42, 3.11, 39.32], [1.58, 11.13, 39.01], [2.86, 3.11, 37.76], [1.35, 10.7, 37.49], [4.59, 5.03, 37.29], [5.33, 2.57, 37.0], [4.08, 3.58, 36.83], [2.1, 11.85, 36.62], [3.6, 3.54, 35.28], [2.46, 0.16, 35.13], [1.85, 1.59, 34.74], [4.07, 0.22, 34.98], [2.42, 3.06, 34.28], [2.88, 3.0, 32.75], [4.85, 6.6, 53.74], [4.19, 6.82, 52.4], [6.93, 1.39, 51.36], [8.06, 11.18, 52.33], [7.15, 11.99, 51.36], [4.74, 7.93, 51.3], [6.37, 11.23, 50.23], [5.13, 8.15, 49.77], [4.56, 9.6, 49.31], [6.74, 8.1, 49.55], [5.11, 11.09, 49.17], [4.39, 7.07, 48.83], [5.66, 11.3, 47.68], [4.14, 6.69, 47.29], [7.41, 1.12, 47.09], [8.11, 10.74, 46.96], [6.89, 11.77, 46.74], [4.94, 7.72, 46.34], [6.42, 11.66, 45.2], [5.18, 8.18, 44.81], [4.68, 9.71, 44.61], [6.75, 8.18, 44.48], [5.2, 11.2, 44.27], [4.37, 7.16, 43.86], [5.66, 11.3, 42.73], [4.14, 6.69, 42.34], [7.41, 1.12, 42.14], [8.11, 10.74, 42.01], [6.89, 11.77, 41.79], [4.94, 7.72, 41.39], [6.42, 11.66, 40.25], [5.18, 8.18, 39.86], [4.68, 9.71, 39.66], [6.75, 8.18, 39.53], [5.2, 11.2, 39.32], [4.36, 7.14, 38.93], [5.69, 11.39, 37.78], [4.14, 6.57, 37.45], [7.51, 1.17, 37.2], [8.11, 10.71, 37.15], [6.97, 11.82, 36.91], [5.08, 7.42, 36.45], [6.57, 11.74, 35.32], [5.21, 8.3, 35.12], [4.73, 9.81, 35.47], [6.78, 8.33, 34.71], [5.17, 11.2, 34.75], [5.31, 10.89, 33.17], [7.62, 2.55, 53.74], [6.97, 2.77, 52.4], [1.38, 9.48, 51.36], [2.51, 7.13, 52.33], [1.6, 7.95, 51.36], [7.52, 3.88, 51.3], [0.82, 7.18, 50.23], [7.9, 4.11, 49.77], [7.34, 5.55, 49.31], [1.19, 4.06, 49.55], [7.89, 7.04, 49.17], [7.16, 3.03, 48.83], [0.11, 7.26, 47.68], [6.91, 2.64, 47.29], [1.86, 9.21, 47.09], [2.56, 6.7, 46.96], [1.34, 7.72, 46.74], [7.72, 3.67, 46.34], [0.88, 7.62, 45.2], [7.95, 4.14, 44.81], [7.45, 5.66, 44.61], [1.2, 4.13, 44.48], [7.97, 7.15, 44.27], [7.14, 3.11, 43.86], [0.11, 7.26, 42.73], [6.91, 2.64, 42.34], [1.86, 9.21, 42.14], [2.56, 6.7, 42.01], [1.34, 7.72, 41.79], [7.72, 3.67, 41.39], [0.88, 7.62, 40.25], [7.95, 4.14, 39.86], [7.45, 5.66, 39.66], [1.2, 4.13, 39.53], [7.97, 7.15, 39.32], [7.16, 3.2, 38.81], [0.13, 7.25, 37.78], [6.91, 2.68, 37.31], [1.89, 9.2, 37.19], [2.59, 6.68, 37.05], [1.37, 7.7, 36.85], [7.59, 3.68, 36.21], [0.9, 7.59, 35.31], [7.92, 4.21, 34.72], [7.49, 5.76, 34.51], [1.17, 4.11, 34.43], [7.98, 7.3, 34.34], [0.14, 7.6, 32.8]], "relaxed_positions_A": [[0.02, 0.5, 6.74], [1.55, 4.27, 7.47], [2.45, 6.6, 7.95], [2.11, 12.07, 8.53], [4.18, 9.94, 8.7], [7.75, 4.07, 9.35], [4.18, 1.92, 10.34], [0.01, 8.91, 10.85], [2.1, 6.9, 11.23], [2.04, 11.71, 11.93], [2.08, 2.25, 12.47], [0.0, 5.17, 12.62], [2.08, 8.13, 13.7], [4.16, 11.06, 13.85], [0.0, 1.59, 14.42], [0.0, 6.49, 15.01], [2.08, 4.43, 15.35], [2.08, 11.27, 16.0], [2.08, 9.09, 16.97], [2.08, 3.79, 17.62], [0.0, 1.73, 17.96], [4.16, 6.63, 18.55], [0.0, 9.29, 19.12], [2.08, 0.08, 19.27], [0.0, 3.04, 20.35], [2.08, 5.97, 20.5], [2.08, 8.64, 21.08], [2.08, 1.4, 21.66], [4.16, 11.47, 22.0], [0.0, 6.18, 22.66], [4.16, 4.0, 23.62], [0.0, 10.84, 24.28], [2.08, 8.78, 24.62], [2.08, 1.54, 25.21], [2.08, 4.2, 25.78], [0.0, 7.13, 25.93], [2.08, 10.09, 27.01], [4.16, 0.88, 27.16], [8.36, 3.58, 27.65], [8.25, 8.47, 28.37], [2.05, 6.35, 28.72], [2.07, 1.03, 29.37], [1.35, 11.0, 30.11], [2.13, 5.49, 30.91], [7.97, 3.22, 30.76], [4.12, 7.34, 33.45], [7.61, 11.24, 32.0], [1.5, 10.64, 33.91], [4.18, 0.5, 6.74], [5.72, 4.27, 7.47], [6.61, 6.6, 7.95], [6.27, 12.07, 8.53], [0.02, 9.94, 8.7], [3.59, 4.07, 9.35], [0.01, 1.92, 10.34], [4.17, 8.91, 10.85], [6.26, 6.9, 11.23], [6.21, 11.71, 11.93], [6.24, 2.25, 12.47], [4.16, 5.17, 12.62], [6.24, 8.13, 13.7], [8.32, 11.06, 13.85], [4.16, 1.59, 14.42], [4.16, 6.49, 15.01], [6.24, 4.43, 15.35], [6.24, 11.27, 16.0], [6.24, 9.09, 16.97], [6.24, 3.79, 17.62], [4.16, 1.73, 17.96], [8.32, 6.63, 18.55], [4.16, 9.29, 19.12], [6.24, 0.08, 19.27], [4.16, 3.04, 20.35], [6.24, 5.97, 20.5], [6.24, 8.64, 21.08], [6.24, 1.4, 21.66], [8.32, 11.47, 22.0], [4.16, 6.18, 22.66], [8.32, 4.0, 23.62], [4.16, 10.84, 24.28], [6.24, 8.78, 24.62], [6.24, 1.54, 25.21], [6.24, 4.2, 25.78], [4.16, 7.13, 25.93], [6.24, 10.09, 27.01], [8.32, 0.88, 27.16], [4.1, 3.54, 27.76], [4.13, 8.41, 28.3], [6.22, 6.32, 28.66], [6.46, 1.25, 29.63], [5.74, 10.13, 30.18], [6.21, 5.39, 30.86], [3.95, 3.42, 30.96], [7.56, 8.53, 31.67], [3.74, 9.72, 32.14], [6.7, 2.91, 33.25], [2.07, 10.66, 53.77], [1.42, 10.88, 52.43], [4.15, 5.45, 51.4], [5.28, 3.1, 52.36], [4.38, 3.91, 51.39], [1.97, 11.99, 51.33], [3.59, 3.15, 50.26], [2.35, 0.07, 49.8], [1.79, 1.52, 49.34], [3.96, 0.02, 49.58], [2.34, 3.01, 49.2], [1.61, 11.13, 48.86], [2.89, 3.22, 47.71], [1.36, 10.75, 47.32], [4.64, 5.18, 47.12], [5.34, 2.66, 46.99], [4.12, 3.69, 46.77], [2.17, 11.77, 46.37], [3.65, 3.59, 45.23], [2.4, 0.1, 44.84], [1.9, 1.63, 44.64], [3.98, 0.1, 44.51], [2.42, 3.12, 44.3], [1.6, 11.22, 43.89], [2.89, 3.22, 42.76], [1.36, 10.75, 42.37], [4.64, 5.18, 42.17], [5.34, 2.66, 42.04], [4.12, 3.69, 41.82], [2.17, 11.77, 41.42], [3.65, 3.59, 40.28], [2.4, 0.1, 39.89], [1.9, 1.63, 39.69], [3.98, 0.1, 39.56], [2.42, 3.12, 39.35], [1.57, 11.16, 39.04], [2.87, 3.14, 37.8], [1.35, 10.72, 37.51], [4.63, 5.05, 37.34], [5.33, 2.58, 37.02], [4.09, 3.6, 36.86], [2.1, 11.88, 36.67], [3.58, 3.62, 35.33], [2.39, 0.16, 35.13], [1.86, 1.65, 34.81], [4.0, 0.19, 34.98], [2.43, 3.1, 34.31], [2.96, 3.02, 32.8], [4.85, 6.61, 53.77], [4.19, 6.83, 52.43], [6.93, 1.4, 51.4], [8.06, 11.19, 52.36], [7.15, 12.01, 51.39], [4.74, 7.94, 51.33], [6.37, 11.24, 50.26], [5.13, 8.17, 49.8], [4.56, 9.61, 49.34], [6.74, 8.11, 49.58], [5.11, 11.1, 49.2], [4.39, 7.09, 48.86], [5.66, 11.31, 47.71], [4.14, 6.7, 47.32], [7.41, 1.13, 47.12], [8.11, 10.76, 46.99], [6.89, 11.78, 46.77], [4.94, 7.73, 46.37], [6.43, 11.68, 45.23], [5.18, 8.2, 44.84], [4.68, 9.72, 44.64], [6.75, 8.19, 44.51], [5.2, 11.21, 44.3], [4.37, 7.17, 43.89], [5.66, 11.31, 42.76], [4.14, 6.7, 42.37], [7.41, 1.13, 42.17], [8.11, 10.76, 42.04], [6.89, 11.78, 41.82], [4.94, 7.73, 41.42], [6.43, 11.68, 40.28], [5.18, 8.2, 39.89], [4.68, 9.72, 39.69], [6.75, 8.19, 39.56], [5.2, 11.21, 39.35], [4.38, 7.13, 38.98], [5.68, 11.38, 37.81], [4.17, 6.58, 37.48], [7.49, 1.16, 37.25], [8.1, 10.72, 37.17], [6.94, 11.81, 36.91], [5.1, 7.45, 36.5], [6.52, 11.76, 35.34], [5.27, 8.28, 35.13], [4.75, 9.79, 35.44], [6.86, 8.32, 34.79], [5.13, 11.2, 34.74], [5.26, 10.92, 33.15], [7.62, 2.57, 53.77], [6.97, 2.79, 52.43], [1.38, 9.5, 51.4], [2.51, 7.14, 52.36], [1.6, 7.96, 51.39], [7.52, 3.9, 51.33], [0.82, 7.2, 50.26], [7.9, 4.12, 49.8], [7.34, 5.56, 49.34], [1.19, 4.07, 49.58], [7.89, 7.06, 49.2], [7.16, 3.04, 48.86], [0.11, 7.27, 47.71], [6.91, 2.66, 47.32], [1.86, 9.23, 47.12], [2.56, 6.71, 46.99], [1.34, 7.73, 46.77], [7.72, 3.68, 46.37], [0.88, 7.63, 45.23], [7.95, 4.15, 44.84], [7.45, 5.67, 44.64], [1.2, 4.14, 44.51], [7.97, 7.17, 44.3], [7.14, 3.13, 43.89], [0.11, 7.27, 42.76], [6.91, 2.66, 42.37], [1.86, 9.23, 42.17], [2.56, 6.71, 42.04], [1.34, 7.73, 41.82], [7.72, 3.68, 41.42], [0.88, 7.63, 40.28], [7.95, 4.15, 39.89], [7.45, 5.67, 39.69], [1.2, 4.14, 39.56], [7.97, 7.17, 39.35], [7.17, 3.21, 38.83], [0.14, 7.26, 37.82], [6.92, 2.67, 37.32], [1.89, 9.22, 37.27], [2.61, 6.68, 37.15], [1.4, 7.71, 36.91], [7.62, 3.64, 36.22], [0.97, 7.57, 35.38], [7.91, 4.21, 34.72], [7.49, 5.77, 34.61], [1.16, 4.12, 34.4], [8.05, 7.29, 34.4], [0.28, 7.56, 32.9]], "largest_force_eV_per_A": 0.043}, "notes_on_the_results": {"warnings": ["The slab of BiSe₂ carries a field, by which its levels are put 0.14 eV lower at the interface than in its middle. The values are less sure for that.", "The slab of SiO₂ carries a field, by which its levels are put 0.59 eV higher at the interface than in its middle. The values are less sure for that.", "Alone, the slab of SiO₂ has states deep in its gap, as a face that isn't fully reconstructed does. Its bare levels, the dipole and the work may therefore be far from a real surface's, and so may the line-up where the crystals hardly bond.", "The joined cell has rearranged, moving an atom of Se in BiSe₂ by 3.8 Å, and another search could end elsewhere.", "Alone, the slab of BiSe₂ has rearranged, moving an atom of Se by 2.2 Å. Its bare levels are that slab's, and the work is measured against it.", "Alone, the slab of SiO₂ has rearranged, moving an atom of O by 2.8 Å. Its bare levels are that slab's, and the work is measured against it.", "The joined cell is the search's own, and wasn't started again from the lower bare film, so it may not be the lowest. A lower one would have a higher work, and could have another line-up and dipole.", "The comparison with measurements had each search's own bare slabs and joined cell, so it doesn't test a work that is found this way.", "The comparison with measurements had no search of the whole zone, and took every spin–orbit shift from r²SCAN, so it doesn't test how the edges of BiSe₂ are found here."], "why_null": "Values of bare_ionisation_energy_eV, bare_electron_affinity_eV, work_of_separation_J_per_m2 and interface_dipole_eV that aren't known to be sound are left out."}, "run_times": ["structure search with the learned potential PET-MAD and D3 (240 atoms): 515 s on 16 vCPUs (Intel Xeon).", "r²SCAN+rVV10 potentials and edges of a bulk crystal in our DFT code, 2 runs (12 atoms): 4 to 14 s each on 16 vCPUs (AMD EPYC).", "HSE06 band edges of a bulk crystal in our DFT code, 2 runs (12 atoms): 8 to 15 s each on 16 vCPUs (AMD EPYC).", "r²SCAN+rVV10 relaxation of a slab in our DFT code, 5 runs (96 to 240 atoms): 148 to 2,106 s each on 16 vCPUs (Intel Xeon).", "r²SCAN+rVV10 single point of a slab in our DFT code, 5 runs (96 to 240 atoms): 130 to 680 s each on 16 vCPUs (Intel Xeon).", "r²SCAN+rVV10 relaxation of the film that starts from the table's slab in our DFT code (144 atoms): 187 s on 16 vCPUs (Intel Xeon).", "r²SCAN+rVV10 single point of the film that starts from the table's slab in our DFT code (144 atoms): 126 s on 16 vCPUs (Intel Xeon).", "HSE06 band edges of BiSe₂, at listed points and over the zone, in our DFT code (12 atoms): 23 s on 16 vCPUs (AMD EPYC).", "HSE06 band edges of BiSe₂ over the zone, without and with spin–orbit coupling, each started from r²SCAN, in our DFT code (12 atoms): 514 s on 16 vCPUs (Intel Xeon).", "HSE06 band edges of SiO₂, at listed points and over the zone, in our DFT code (12 atoms): 13 s on 16 vCPUs (AMD EPYC)."]}